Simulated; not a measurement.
{"material": "Fm-3m Ag(110) on P-1 In₄Sn₃O₁₂(001)", "family": "metals on semiconductors and insulators", "design": {"substrate": "In4Sn3O12", "film": "Ag", "fit": 1}, "method": "One abrupt interface between two stoichiometric slabs in vacuum, at 0 K, with the film strained to the substrate. Indices are on the axes of each space group's standard setting. Each crystal was relaxed beforehand in r²SCAN+rVV10 in VASP. The learned potential PET-MAD ranked its faces and endings, and with D3 chose the arrangement, and but for magnetic metals and some other magnets set the film's thinning and inner displacements and each slab's far face, which DFT holds as they are. r²SCAN+rVV10 in our DFT code (PAW, 480 eV, dipole correction) relaxed up to 6 Å on each side of the interface, and the same atoms of each slab alone, for up to three pairs of endings. The values are those of the pair with the highest work of separation less the cost of its two cuts, which is the potential's less what the bare slabs gain in DFT. Band edges are those of the unstrained bulk crystals in HSE06, plus any spin–orbit shift from r²SCAN in VASP, lined up by the atoms' potentials in each slab's middle, and followed to the interface along any field there.", "check_against_measurements": {"summary": "The barriers were compared with published measurements on 249 pairs, whatever face was measured and with a pair's two barriers related by its measured gap, and were 0.45 eV off for electrons and 0.53 for holes (root mean square), with the largest misses on wide gaps. Their differences between two substrates under one metal beat predicting none, though for electrons only narrowly without the gaps of over 5 eV, but those between two metals on one substrate didn't: they were 0.44 eV off against 0.38, though 70% of those measured at 0.2 eV or more had the right sign. The works were compared with those of 62 pairs, mostly from liquid drops on ceramics or glass and then raised by 28% (the median by which the solid metals' calculated surface energies exceed their liquids' measured surface tensions), and were 0.76 J/m² too high on average, most of all on nitrides, SiC and diamond, and their differences were worse than predicting none (1.04 against 0.54 J/m²). The dipole is unchecked. Where two metals' barriers were calculated to differ by 0.65 eV or more, the measured difference was typically a third of that, so a ranking of metals is the calculation's, and may not hold in real contacts. The 25 electron barriers that were calculated at 0.6 eV or less, with 1.5 eV or more for holes, were 0.5 eV too low on average. About a fifth of the library was added after this comparison: most of its magnets, ordered alloys and semimetals, every crystal of over 24 atoms, and those with Pr, Nd or a noble gas. Eleven electron barriers with those metals, seven of them Cr's, were then 0.77 eV off, or 0.43 without Cr on BN, which was 2.2 eV too low. Three more were stopped unfinished.", "properties": {"electron barrier": {"bar": "missed, with an error in a change of substrate of 0.63 eV, against a bar of 0.40 and 1.31 for predicting no change", "least_change_taken_as_resolved": "0.65 eV"}, "hole barrier": {"bar": "missed, with an error in a change of substrate of 0.80 eV, against a bar of 0.40 and 1.71 for predicting no change", "least_change_taken_as_resolved": "0.8 eV"}}, "failed": {"a barrier's change between two metals on one substrate": "an error of 0.44 eV, against a bar of 0.40 and 0.38 for predicting no change", "work of separation": "an error in a change of 1.04 J/m², against a bar of 0.45 and 0.54 for predicting no change"}}, "known_limit": "Against measurements of liquid metals on crystals with a gap, this method's works of separation did worse than predicting no change. They are those of ideal, clean faces, and can be many times the measured ones, above all on diamond, SiC and nitrides.", "warnings": ["Only those faces of In₄Sn₃O₁₂ that have small cells were tried, so it may have one of lower energy.", "In₄Sn₃O₁₂ is an ordered cell, which stands for a crystal whose mixed atoms are usually disordered.", "Nothing tests how far the two crystals would react in time, or whether this interface could be grown. Other faces, endings or oxygen contents can give very different values."], "caution": "Some of these results are doubtful; see the notes after them.", "substrate": {"formula": "In4Sn3O12", "space_group": "P-1", "lattice_lengths_A": [6.178, 6.266, 12.492], "face": "(001)", "cells_in_the_ending": 1, "outer_planes_before_relaxing": "SnO₂, InO at 0.6 Å, O at 1.4 Å, InO at 1.9 Å", "on_the_relaxed_bare_face": "each element's outermost atom lies at a depth of 0.0 Å for O, 0.5 Å for Sn and 1.0 Å for In", "hse06_gap_eV": 2.78, "r2scan_rvv10_gap_without_spin_orbit_coupling_eV": 1.78, "spin_orbit_coupling_included": true, "bare_ionisation_energy_eV": 8.17, "bare_electron_affinity_eV": 5.39}, "film": {"formula": "Ag", "space_group": "Fm-3m", "lattice_lengths_A": [4.083, 4.083, 4.083], "face": "(110)", "cells_in_the_ending": 1, "outer_planes_before_relaxing": "Ag, Ag at 1.4 Å, Ag at 2.9 Å", "note": "The lattice lengths are the unstrained crystal's, and the bare levels the strained film's.", "bare_work_function_eV": 4.3}, "fit": "10 cells of Ag(110) on 3 of In₄Sn₃O₁₂(001), with [001] along [110], in 114.6 Å² and 308 atoms; the film is strained by −0.7% and −2.1% in the plane and +1.6% along its normal", "values": {"electron_barrier_eV": -0.19, "hole_barrier_eV": 2.97, "work_of_separation_J_per_m2": 1.23, "shortest_distance_across_A": 2.23, "interface_dipole_eV": -0.89}, "standard_errors": {"work_of_separation_J_per_m2": 0.06, "electron_barrier_eV": 0.2, "hole_barrier_eV": 0.2, "interface_dipole_eV": 0.2, "shortest_distance_across_A": 0.03}, "definitions": {"electron_barrier_eV": "The substrate's conduction edge less the Fermi level.", "hole_barrier_eV": "The Fermi level less the substrate's valence edge.", "work_of_separation_J_per_m2": "The energy to part the interface into two relaxed slabs, with the film still strained.", "shortest_distance_across_A": "The shortest distance between an atom of the substrate and one of the film.", "interface_dipole_eV": "How far joining raises the film's levels against the substrate's, from where a common vacuum level puts them.", "standard_errors": "Rough allowances for tied endings, a field in a slab, charge in r²SCAN's bands or a semimetal's gap on the k-mesh. They aren't statistical, and leave out the method's own error."}, "search": ["the learned potential PET-MAD, with D3's dispersion, relaxed 30 placings of 3 pairs of endings, and has a work of separation of 1.30 J/m² for this one", "In₄Sn₃O₁₂ ends, before relaxing and in one cell of its face, in SnO₂, InO at 0.6 Å, O at 1.4 Å, InO at 1.9 Å"], "other_endings": ["in the same DFT with In₄Sn₃O₁₂ ending in InO₂, SnO at 0.7 Å, O at 1.5 Å, InO at 1.9 Å, which ranks 0.01 J/m² behind: electron barrier −0.23 eV, hole barrier 3.01 eV, dipole −0.96 eV and work of separation 1.35 J/m², with a bare ionisation energy of 8.27 eV for In₄Sn₃O₁₂ and Ag–O nearest across (its joined cell's furthest atom, of Sn, moved 0.43 Å; less sure, for charge in r²SCAN's own bands and a negative barrier)", "in the same DFT with In₄Sn₃O₁₂ ending in InO, O at 0.5 Å, SnO at 1.3 Å, InO₂ at 1.9 Å (the cut goes through a plane of InO₂, and leaves it partly filled, with InO), which ranks 0.12 J/m² behind: electron barrier −0.13 eV, hole barrier 2.91 eV, dipole −1.30 eV and work of separation 1.23 J/m², with a bare ionisation energy of 8.51 eV for In₄Sn₃O₁₂ and Ag–O nearest across (its joined cell's furthest atom, of O, moved 0.66 Å; less sure, for charge in r²SCAN's own bands and a negative barrier)", "another pair of endings ties with the first, in this ranking or in the potential's alone, so its values could have come first"], "bonding": "shortest distance across 2.23 Å (Ag–O, the film's atom first); contacts within 1.17 times their covalent radii and 0.7 Å of both atoms' shortest: Ag–O 7.0 per nm² at 2.23–2.44 Å, Ag–In 2.6 per nm² at 2.76–3.06 Å, Ag–Sn 3.5 per nm² at 2.92–3.31 Å", "structure": {"cell_A": [[5.167, 6.184, 0.0], [-13.366, 6.184, 0.0], [0.0, 0.0, 50.4]], "symbols": "O O Sn O In O In O O Sn O O In O O Sn In O O O O In Sn O O In O O Sn O O In O In O Sn O O O O Sn O In O In O O Sn O O In O O Sn In O O O O In Sn O O In O O Sn O O In O In O Sn O O O O Sn O In O In O O Sn O O In O O Sn In O O O O In Sn O O In O O Sn O O In O In O Sn O O O O Sn O In O In O O Sn O O In O O Sn In O O O O In Sn O O In O O Sn O O In O In O Sn O O O O Sn O In O In O O Sn O O In O O Sn In O O O O In Sn O O In O O Sn O O In O In O Sn O O O O Sn O In O In O O Sn O O In O O Sn In O O O O In Sn O O In O O Sn O O In O In O Sn O O Ag Ag Ag Ag Ag Ag Ag Ag Ag Ag Ag Ag Ag Ag Ag Ag Ag Ag Ag Ag Ag Ag Ag Ag Ag Ag Ag Ag Ag Ag Ag Ag Ag Ag Ag Ag Ag Ag Ag Ag Ag Ag Ag Ag Ag Ag Ag Ag Ag Ag Ag Ag Ag Ag Ag Ag Ag Ag Ag Ag Ag Ag Ag Ag Ag Ag Ag Ag Ag Ag Ag Ag Ag Ag Ag Ag Ag Ag Ag Ag", "substrate_atoms": 228, "positions_from_the_learned_potential_A": [[-4.3, 7.82, 7.79], [-6.97, 6.44, 7.66], [-2.45, 7.24, 8.19], [-2.19, 9.36, 8.39], [-4.25, 9.74, 8.69], [-9.76, 5.56, 9.0], [-5.6, 6.72, 9.23], [-5.78, 8.86, 9.79], [-1.89, 7.4, 10.16], [-7.64, 9.4, 10.32], [-7.39, 11.39, 10.56], [-3.47, 9.8, 10.88], [-8.94, 5.78, 11.14], [-4.55, 7.0, 11.33], [-6.86, 9.2, 12.21], [-4.8, 8.83, 12.2], [-11.96, 5.58, 12.64], [-10.05, 4.69, 12.85], [-1.66, 6.21, 12.86], [-5.54, 7.51, 13.75], [-3.33, 9.03, 13.75], [-1.44, 8.13, 13.93], [-8.59, 4.86, 14.41], [-7.51, 10.79, 14.46], [-2.72, 6.71, 15.22], [-4.57, 7.95, 15.54], [-4.76, 10.16, 15.73], [-6.92, 8.52, 15.97], [-6.7, 10.53, 16.35], [-5.32, 6.32, 16.79], [-7.59, 4.83, 16.86], [-1.69, 6.97, 17.13], [-3.55, 8.16, 17.44], [-3.77, 10.1, 18.21], [-5.95, 10.27, 18.27], [-4.7, 6.85, 18.72], [-6.71, 7.51, 18.82], [-9.05, 6.0, 18.86], [-7.41, 3.95, 19.82], [-4.58, 8.62, 19.86], [-6.59, 9.29, 19.96], [-11.52, 5.86, 20.41], [-7.52, 6.03, 20.47], [-1.57, 7.97, 21.24], [-3.43, 9.17, 21.56], [-8.87, 5.13, 21.82], [-5.98, 9.81, 21.89], [-10.77, 5.61, 22.33], [-4.37, 7.62, 22.71], [-12.71, 5.98, 22.96], [-6.73, 8.18, 23.14], [-2.39, 9.42, 23.46], [-9.96, 5.34, 24.22], [-7.87, 5.09, 24.27], [-3.68, 8.0, 24.75], [-1.79, 7.1, 24.93], [-5.76, 8.62, 24.93], [-3.45, 9.93, 25.83], [-7.42, 11.43, 25.85], [-5.51, 10.56, 26.0], [-6.5, 7.3, 26.45], [-4.41, 6.97, 26.5], [-6.74, 9.12, 27.35], [-7.54, 4.2, 27.54], [-1.58, 6.41, 27.89], [-9.99, 4.77, 28.08], [-3.58, 6.76, 28.37], [-3.23, 8.77, 28.62], [-5.42, 7.24, 28.97], [-5.65, 9.4, 29.26], [-7.69, 10.54, 29.58], [-6.93, 6.37, 30.06], [-2.87, 6.87, 30.39], [-2.63, 9.02, 30.57], [-4.41, 9.82, 30.97], [-6.87, 8.35, 30.81], [-10.48, 7.82, 7.79], [-13.15, 6.44, 7.66], [-8.62, 7.24, 8.19], [-8.36, 9.36, 8.39], [2.94, 3.55, 8.69], [2.59, 5.56, 9.0], [-11.78, 6.72, 9.23], [1.41, 2.68, 9.79], [-8.06, 7.4, 10.16], [-0.46, 3.22, 10.32], [-0.2, 5.2, 10.56], [-9.65, 9.8, 10.88], [3.41, 5.78, 11.14], [-10.73, 7.0, 11.33], [0.32, 3.02, 12.21], [-10.97, 8.83, 12.2], [0.4, 5.58, 12.64], [2.31, 4.69, 12.85], [-7.84, 6.21, 12.86], [-11.72, 7.51, 13.75], [-9.51, 9.03, 13.75], [-7.62, 8.13, 13.93], [3.76, 4.86, 14.41], [-0.33, 4.61, 14.46], [-8.9, 6.71, 15.22], [-10.74, 7.95, 15.54], [2.43, 3.97, 15.73], [0.27, 2.34, 15.97], [0.49, 4.35, 16.35], [-11.49, 6.32, 16.79], [-8.61, 11.01, 16.86], [-7.87, 6.97, 17.13], [-9.73, 8.16, 17.44], [-9.95, 10.1, 18.21], [1.24, 4.09, 18.27], [-10.88, 6.85, 18.72], [0.48, 1.33, 18.82], [3.3, 6.0, 18.86], [-8.42, 10.14, 19.82], [-10.76, 8.62, 19.86], [0.6, 3.1, 19.96], [0.83, 5.86, 20.41], [4.83, 6.03, 20.47], [-7.74, 7.97, 21.24], [-9.6, 9.17, 21.56], [3.49, 5.13, 21.82], [1.21, 3.63, 21.89], [1.58, 5.61, 22.33], [-10.55, 7.62, 22.71], [-0.35, 5.98, 22.96], [0.46, 2.0, 23.14], [-8.57, 9.42, 23.46], [2.4, 5.34, 24.22], [-8.88, 11.27, 24.27], [-9.85, 8.0, 24.75], [-7.96, 7.1, 24.93], [1.43, 2.44, 24.93], [-9.63, 9.93, 25.83], [-0.24, 5.25, 25.87], [1.68, 4.37, 26.01], [0.68, 1.11, 26.45], [-10.61, 7.0, 26.54], [0.47, 2.93, 27.38], [-8.56, 10.38, 27.56], [-7.78, 6.4, 27.89], [2.34, 4.75, 28.11], [-9.79, 6.75, 28.41], [-9.46, 8.76, 28.66], [-11.63, 7.17, 29.08], [1.58, 3.15, 29.29], [-0.52, 4.38, 29.6], [-13.04, 6.31, 30.33], [-9.03, 6.83, 30.4], [-8.78, 9.01, 30.61], [2.73, 3.4, 31.08], [0.27, 2.22, 30.88], [-3.29, 1.64, 7.79], [-0.79, 6.44, 7.66], [-1.44, 1.06, 8.19], [-1.18, 3.17, 8.39], [-3.24, 3.55, 8.69], [-3.58, 5.56, 9.0], [0.57, 6.72, 9.23], [-4.77, 2.68, 9.79], [-0.88, 1.22, 10.16], [-6.63, 3.22, 10.32], [-6.38, 5.2, 10.56], [-2.46, 3.62, 10.88], [-2.76, 5.78, 11.14], [1.63, 7.0, 11.33], [-5.85, 3.02, 12.21], [-3.78, 2.65, 12.2], [-5.78, 5.58, 12.64], [-3.87, 4.69, 12.85], [4.52, 6.21, 12.86], [0.64, 7.51, 13.75], [-2.32, 2.85, 13.75], [-0.43, 1.95, 13.93], [-2.41, 4.86, 14.41], [-6.5, 4.61, 14.46], [3.46, 6.71, 15.22], [-3.55, 1.77, 15.54], [-3.75, 3.97, 15.73], [-0.74, 8.52, 15.97], [-5.68, 4.35, 16.35], [0.86, 6.32, 16.79], [-1.42, 4.83, 16.86], [-0.68, 0.78, 17.13], [-2.54, 1.98, 17.44], [-2.76, 3.92, 18.21], [-4.93, 4.09, 18.27], [1.47, 6.85, 18.72], [-0.53, 7.51, 18.82], [-2.87, 6.0, 18.86], [-1.23, 3.95, 19.82], [-3.57, 2.44, 19.86], [-5.58, 3.1, 19.96], [-5.35, 5.86, 20.41], [-1.34, 6.03, 20.47], [-0.55, 1.79, 21.24], [-2.42, 2.99, 21.56], [-2.69, 5.13, 21.82], [-4.97, 3.63, 21.89], [-4.6, 5.61, 22.33], [1.81, 7.62, 22.71], [-6.53, 5.98, 22.96], [-0.55, 8.18, 23.14], [-1.38, 3.24, 23.46], [-3.78, 5.34, 24.22], [-1.69, 5.09, 24.27], [-2.66, 1.82, 24.75], [-0.78, 0.92, 24.93], [-4.74, 2.44, 24.93], [-2.44, 3.76, 25.83], [-6.42, 5.25, 25.88], [-4.49, 4.38, 26.01], [-0.32, 7.31, 26.44], [1.74, 6.96, 26.52], [-5.7, 2.94, 27.37], [-1.34, 4.21, 27.53], [4.56, 6.38, 27.83], [-3.8, 4.78, 28.12], [2.6, 6.73, 28.36], [-2.25, 2.57, 28.55], [0.79, 7.23, 29.08], [-4.62, 3.2, 29.29], [-6.66, 4.38, 29.6], [-0.77, 6.38, 30.12], [3.37, 6.83, 30.34], [-1.59, 2.77, 30.46], [-3.32, 3.54, 31.02], [-0.71, 8.4, 30.89], [-1.85, 2.73, 42.74], [3.11, 6.44, 41.38], [-1.85, 2.73, 39.88], [3.11, 6.45, 38.42], [-1.85, 2.73, 36.96], [3.1, 6.44, 35.47], [-1.84, 2.7, 34.02], [3.02, 6.31, 32.55], [0.73, 5.82, 42.74], [0.52, 3.35, 41.38], [0.74, 5.83, 39.88], [0.53, 3.35, 38.42], [0.74, 5.84, 36.98], [0.53, 3.37, 35.51], [0.72, 5.87, 34.02], [0.61, 3.49, 32.69], [-4.0, 4.59, 42.74], [-4.22, 2.11, 41.38], [-4.0, 4.59, 39.88], [-4.21, 2.12, 38.42], [-4.0, 4.6, 36.99], [-4.22, 2.11, 35.5], [-4.0, 4.59, 34.11], [-4.22, 2.13, 32.64], [-1.42, 7.68, 42.74], [-1.63, 5.21, 41.38], [-1.42, 7.68, 39.88], [-1.63, 5.21, 38.42], [-1.43, 7.68, 36.96], [-1.63, 5.21, 35.52], [-1.44, 7.67, 34.0], [-1.65, 5.17, 32.64], [-6.16, 6.44, 42.74], [-6.37, 3.97, 41.38], [-6.16, 6.44, 39.88], [-6.37, 3.97, 38.42], [-6.15, 6.45, 36.95], [-6.37, 3.97, 35.53], [-6.2, 6.47, 33.97], [-6.32, 4.09, 32.66], [-3.58, 9.53, 42.74], [-3.79, 7.06, 41.38], [-3.58, 9.54, 39.88], [-3.79, 7.06, 38.42], [-3.58, 9.54, 36.96], [-3.81, 7.07, 35.46], [-3.52, 9.53, 34.04], [-3.85, 6.91, 32.55], [-8.32, 8.3, 42.74], [-8.53, 5.82, 41.38], [-8.32, 8.3, 39.88], [-8.53, 5.83, 38.42], [-8.31, 8.29, 36.95], [-8.51, 5.84, 35.46], [-8.33, 8.28, 33.94], [-8.66, 5.68, 32.46], [-10.9, 5.21, 42.74], [-5.95, 8.92, 41.38], [-10.9, 5.21, 39.88], [-5.94, 8.92, 38.42], [-10.88, 5.22, 36.98], [-5.95, 8.92, 35.48], [-10.87, 5.25, 34.1], [-5.83, 9.0, 32.68], [2.89, 3.97, 42.74], [-10.69, 7.68, 41.38], [2.89, 3.97, 39.88], [-10.68, 7.68, 38.42], [2.89, 3.97, 36.98], [-10.68, 7.7, 35.48], [2.94, 3.97, 34.08], [-10.78, 7.6, 32.56], [0.31, 0.88, 42.74], [-8.1, 10.77, 41.38], [0.31, 0.88, 39.88], [-8.1, 10.77, 38.42], [0.31, 0.88, 36.96], [-8.09, 10.76, 35.55], [0.29, 0.9, 34.04], [-8.01, 10.86, 32.7]], "relaxed_positions_A": [[-4.3, 7.82, 7.79], [-6.97, 6.44, 7.66], [-2.45, 7.24, 8.19], [-2.19, 9.36, 8.39], [-4.25, 9.74, 8.69], [-9.76, 5.56, 9.0], [-5.6, 6.72, 9.23], [-5.78, 8.86, 9.79], [-1.89, 7.4, 10.16], [-7.64, 9.4, 10.32], [-7.39, 11.39, 10.56], [-3.47, 9.8, 10.88], [-8.94, 5.78, 11.14], [-4.55, 7.0, 11.33], [-6.86, 9.2, 12.21], [-4.8, 8.83, 12.2], [-11.96, 5.58, 12.64], [-10.05, 4.69, 12.85], [-1.66, 6.21, 12.86], [-5.54, 7.51, 13.75], [-3.33, 9.03, 13.75], [-1.44, 8.13, 13.93], [-8.59, 4.86, 14.41], [-7.51, 10.79, 14.46], [-2.72, 6.71, 15.22], [-4.57, 7.95, 15.54], [-4.76, 10.16, 15.73], [-6.92, 8.52, 15.97], [-6.7, 10.53, 16.35], [-5.32, 6.32, 16.79], [-7.59, 4.83, 16.86], [-1.69, 6.97, 17.13], [-3.55, 8.16, 17.44], [-3.77, 10.1, 18.21], [-5.95, 10.27, 18.27], [-4.7, 6.85, 18.72], [-6.71, 7.51, 18.82], [-9.05, 6.0, 18.86], [-7.41, 3.95, 19.82], [-4.58, 8.62, 19.86], [-6.59, 9.29, 19.96], [-11.52, 5.86, 20.41], [-7.52, 6.03, 20.47], [-1.57, 7.97, 21.24], [-3.43, 9.17, 21.56], [-8.87, 5.13, 21.82], [-5.98, 9.81, 21.89], [-10.77, 5.61, 22.33], [-4.37, 7.62, 22.71], [-12.71, 5.98, 22.96], [-6.73, 8.18, 23.14], [-2.39, 9.42, 23.46], [-9.96, 5.34, 24.22], [-7.87, 5.09, 24.27], [-3.68, 8.0, 24.75], [-1.79, 7.1, 24.93], [-5.76, 8.62, 24.93], [-3.45, 9.94, 25.81], [-7.41, 11.43, 25.8], [-5.52, 10.56, 26.02], [-6.48, 7.3, 26.49], [-4.41, 6.94, 26.48], [-6.75, 9.14, 27.33], [-7.54, 4.21, 27.53], [-1.63, 6.39, 27.76], [-10.0, 4.78, 28.08], [-3.56, 6.75, 28.37], [-3.26, 8.77, 28.56], [-5.45, 7.24, 28.89], [-5.68, 9.41, 29.27], [-7.7, 10.57, 29.55], [-6.94, 6.38, 30.04], [-2.83, 6.87, 30.35], [-2.63, 9.0, 30.49], [-4.38, 9.79, 30.97], [-6.88, 8.35, 30.8], [-10.48, 7.82, 7.79], [-13.15, 6.44, 7.66], [-8.62, 7.24, 8.19], [-8.36, 9.36, 8.39], [2.94, 3.55, 8.69], [2.59, 5.56, 9.0], [-11.78, 6.72, 9.23], [1.41, 2.68, 9.79], [-8.06, 7.4, 10.16], [-0.46, 3.22, 10.32], [-0.2, 5.2, 10.56], [-9.65, 9.8, 10.88], [3.41, 5.78, 11.14], [-10.73, 7.0, 11.33], [0.32, 3.02, 12.21], [-10.97, 8.83, 12.2], [0.4, 5.58, 12.64], [2.31, 4.69, 12.85], [-7.84, 6.21, 12.86], [-11.72, 7.51, 13.75], [-9.51, 9.03, 13.75], [-7.62, 8.13, 13.93], [3.76, 4.86, 14.41], [-0.33, 4.61, 14.46], [-8.9, 6.71, 15.22], [-10.74, 7.95, 15.54], [2.43, 3.97, 15.73], [0.27, 2.34, 15.97], [0.49, 4.35, 16.35], [-11.49, 6.32, 16.79], [-8.61, 11.01, 16.86], [-7.87, 6.97, 17.13], [-9.73, 8.16, 17.44], [-9.95, 10.1, 18.21], [1.24, 4.09, 18.27], [-10.88, 6.85, 18.72], [0.48, 1.33, 18.82], [3.3, 6.0, 18.86], [-8.42, 10.14, 19.82], [-10.76, 8.62, 19.86], [0.6, 3.1, 19.96], [0.83, 5.86, 20.41], [4.83, 6.03, 20.47], [-7.74, 7.97, 21.24], [-9.6, 9.17, 21.56], [3.49, 5.13, 21.82], [1.21, 3.63, 21.89], [1.58, 5.61, 22.33], [-10.55, 7.62, 22.71], [-0.35, 5.98, 22.96], [0.46, 2.0, 23.14], [-8.57, 9.42, 23.46], [2.4, 5.34, 24.22], [-8.88, 11.27, 24.27], [-9.85, 8.0, 24.75], [-7.96, 7.1, 24.93], [1.43, 2.44, 24.93], [-9.63, 9.93, 25.82], [-0.23, 5.23, 25.81], [1.68, 4.37, 26.03], [0.67, 1.1, 26.47], [-10.63, 6.99, 26.54], [0.46, 2.93, 27.36], [-8.58, 10.4, 27.57], [-7.82, 6.4, 27.85], [2.33, 4.74, 28.11], [-9.83, 6.75, 28.42], [-9.47, 8.76, 28.63], [-11.7, 7.16, 29.06], [1.53, 3.16, 29.31], [-0.53, 4.38, 29.54], [-12.93, 6.3, 30.54], [-9.04, 6.84, 30.38], [-8.78, 9.03, 30.57], [2.74, 3.4, 31.08], [0.26, 2.27, 30.92], [-3.29, 1.64, 7.79], [-0.79, 6.44, 7.66], [-1.44, 1.06, 8.19], [-1.18, 3.17, 8.39], [-3.24, 3.55, 8.69], [-3.58, 5.56, 9.0], [0.57, 6.72, 9.23], [-4.77, 2.68, 9.79], [-0.88, 1.22, 10.16], [-6.63, 3.22, 10.32], [-6.38, 5.2, 10.56], [-2.46, 3.62, 10.88], [-2.76, 5.78, 11.14], [1.63, 7.0, 11.33], [-5.85, 3.02, 12.21], [-3.78, 2.65, 12.2], [-5.78, 5.58, 12.64], [-3.87, 4.69, 12.85], [4.52, 6.21, 12.86], [0.64, 7.51, 13.75], [-2.32, 2.85, 13.75], [-0.43, 1.95, 13.93], [-2.41, 4.86, 14.41], [-6.5, 4.61, 14.46], [3.46, 6.71, 15.22], [-3.55, 1.77, 15.54], [-3.75, 3.97, 15.73], [-0.74, 8.52, 15.97], [-5.68, 4.35, 16.35], [0.86, 6.32, 16.79], [-1.42, 4.83, 16.86], [-0.68, 0.78, 17.13], [-2.54, 1.98, 17.44], [-2.76, 3.92, 18.21], [-4.93, 4.09, 18.27], [1.47, 6.85, 18.72], [-0.53, 7.51, 18.82], [-2.87, 6.0, 18.86], [-1.23, 3.95, 19.82], [-3.57, 2.44, 19.86], [-5.58, 3.1, 19.96], [-5.35, 5.86, 20.41], [-1.34, 6.03, 20.47], [-0.55, 1.79, 21.24], [-2.42, 2.99, 21.56], [-2.69, 5.13, 21.82], [-4.97, 3.63, 21.89], [-4.6, 5.61, 22.33], [1.81, 7.62, 22.71], [-6.53, 5.98, 22.96], [-0.55, 8.18, 23.14], [-1.38, 3.24, 23.46], [-3.78, 5.34, 24.22], [-1.69, 5.09, 24.27], [-2.66, 1.82, 24.75], [-0.78, 0.92, 24.93], [-4.74, 2.44, 24.93], [-2.45, 3.76, 25.81], [-6.41, 5.25, 25.85], [-4.49, 4.38, 26.04], [-0.33, 7.3, 26.46], [1.72, 6.95, 26.52], [-5.7, 2.94, 27.36], [-1.35, 4.23, 27.54], [4.48, 6.36, 27.7], [-3.84, 4.77, 28.13], [2.58, 6.72, 28.39], [-2.3, 2.57, 28.52], [0.73, 7.18, 29.11], [-4.63, 3.18, 29.31], [-6.69, 4.39, 29.56], [-0.64, 6.32, 30.45], [3.43, 6.83, 30.31], [-1.58, 2.77, 30.41], [-3.3, 3.49, 31.03], [-0.73, 8.49, 30.94], [-1.85, 2.72, 42.77], [3.1, 6.43, 41.41], [-1.85, 2.72, 39.9], [3.1, 6.44, 38.45], [-1.85, 2.71, 37.0], [3.11, 6.42, 35.49], [-1.84, 2.67, 34.08], [3.03, 6.29, 32.55], [0.73, 5.81, 42.77], [0.52, 3.34, 41.41], [0.73, 5.82, 39.9], [0.52, 3.34, 38.45], [0.74, 5.83, 36.99], [0.53, 3.36, 35.54], [0.73, 5.87, 34.06], [0.63, 3.5, 32.74], [-4.01, 4.58, 42.77], [-4.22, 2.1, 41.41], [-4.01, 4.58, 39.9], [-4.22, 2.11, 38.45], [-4.01, 4.59, 37.01], [-4.23, 2.11, 35.53], [-4.0, 4.57, 34.14], [-4.19, 2.11, 32.67], [-1.43, 7.67, 42.77], [-1.64, 5.2, 41.41], [-1.42, 7.67, 39.9], [-1.64, 5.2, 38.45], [-1.44, 7.66, 36.96], [-1.63, 5.19, 35.56], [-1.44, 7.67, 34.01], [-1.64, 5.13, 32.73], [-6.17, 6.43, 42.77], [-6.38, 3.96, 41.41], [-6.16, 6.43, 39.9], [-6.37, 3.96, 38.45], [-6.16, 6.45, 36.96], [-6.37, 3.96, 35.55], [-6.19, 6.46, 33.99], [-6.31, 4.07, 32.69], [-3.58, 9.52, 42.77], [-3.79, 7.05, 41.41], [-3.58, 9.53, 39.9], [-3.79, 7.05, 38.45], [-3.58, 9.53, 36.98], [-3.8, 7.06, 35.47], [-3.52, 9.51, 34.07], [-3.82, 6.89, 32.56], [-8.32, 8.29, 42.77], [-8.53, 5.81, 41.41], [-8.32, 8.29, 39.9], [-8.53, 5.82, 38.45], [-8.32, 8.27, 36.97], [-8.51, 5.83, 35.48], [-8.32, 8.26, 33.95], [-8.63, 5.68, 32.49], [-10.91, 5.19, 42.77], [-5.95, 8.91, 41.41], [-10.9, 5.2, 39.9], [-5.95, 8.91, 38.45], [-10.88, 5.21, 36.99], [-5.96, 8.91, 35.5], [-10.87, 5.24, 34.11], [-5.81, 8.97, 32.7], [2.89, 3.96, 42.77], [-10.69, 7.67, 41.41], [2.89, 3.96, 39.9], [-10.69, 7.67, 38.45], [2.89, 3.96, 37.0], [-10.68, 7.68, 35.5], [2.95, 3.95, 34.11], [-10.76, 7.59, 32.58], [0.3, 0.87, 42.77], [-8.11, 10.76, 41.41], [0.31, 0.87, 39.9], [-8.1, 10.76, 38.45], [0.31, 0.87, 36.95], [-8.09, 10.75, 35.58], [0.29, 0.89, 34.02], [-8.03, 10.81, 32.76]], "largest_force_eV_per_A": 0.055}, "notes_on_the_results": {"warnings": ["The Fermi level has reached r²SCAN's own conduction band, whose carriers hold it back, so the barriers are less sure. The edges are read just behind the relaxed atoms.", "A negative barrier's size isn't reliable, since the edges were corrected after the charge had settled, and the k-mesh misses the band's extremum. It means that there is little or no barrier, and that the other is about the gap."]}, "run_times": ["structure search with the learned potential PET-MAD and D3 (308 atoms): 1,159 s on 16 vCPUs (AMD EPYC).", "r²SCAN+rVV10 potentials and edges of a bulk crystal in our DFT code (38 atoms): 14 s on 16 vCPUs (AMD EPYC).", "HSE06 band edges of a bulk crystal in our DFT code (38 atoms): 17 s on 60 vCPUs (AMD EPYC).", "r²SCAN+rVV10 relaxation of a slab in our DFT code, 7 runs (80 to 308 atoms): 58 to 1,539 s each on 16 vCPUs (AMD EPYC, Intel Xeon).", "r²SCAN+rVV10 single point of a slab in our DFT code, 3 runs (308 atoms): 376 to 1,009 s each on 60 vCPUs (AMD EPYC, Intel Xeon).", "r²SCAN+rVV10 single point of a slab in our DFT code, 4 runs (80 to 228 atoms): 81 to 464 s each on 16 vCPUs (AMD EPYC, Intel Xeon)."]}